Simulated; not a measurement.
{"series": "Adsorption of compounds of Hf on Co(0001), with a full layer of H in fcc hollows", "what_changes": "the ligands", "about": "These values are gathered from the members' own records, and the series may have further members that aren't given here. A pair of members is compared in the methods that have both. The methods disagree on it if two put it in opposite orders, each by more than any stated margin, and it's otherwise too close to tell if one is within that margin. Signs are counted likewise. A percentage is null where the mean size is within the margin. Agreement between methods doesn't show that they're right.", "quantities": [{"quantity": "adsorption energy, in eV", "methods_and_checks": ["Plane-wave PAW DFT, with one adsorbate in a periodic slab's cell. A learned potential proposed the poses, r²SCAN+rVV10 relaxed the best, and the other functionals took its lowest structure, which they relaxed again on metals and left as it was elsewhere, so another form may be lower in them. Each value is for the lowest structure found in which the adsorbate stays whole, counted from the clean slab and the free adsorbate, and is negative for binding. A member that reacted in every start, or in effect in its lowest structure, is missing. Reactions weren't searched for and no barrier was calculated, so a member with no remark on a lower product may be only metastable too. Members can also differ in their cell, as each one's coverage shows, and unlike surfaces in their slab's thickness and in how fully they're ended."], "members": [{"member": "HfF4", "note": "1.2 per nm²; Hf partly bonded to the surface's H at 2.74 Å; its class is unchecked against measurements", "r²SCAN+rVV10": -0.42, "rev-vdW-DF2": -0.28, "vdW-DF2": -0.31}, {"member": "HfCl4", "note": "1.2 per nm²; no bond to the surface; its class is unchecked against measurements", "r²SCAN+rVV10": -0.48, "rev-vdW-DF2": -0.41, "vdW-DF2": -0.42}, {"member": "HfBr4", "note": "1.2 per nm²; no bond to the surface; its class is unchecked against measurements", "r²SCAN+rVV10": -0.56, "rev-vdW-DF2": -0.48, "vdW-DF2": -0.48}, {"member": "HfI4", "note": "1.2 per nm²; no bond to the surface; its class is unchecked against measurements", "r²SCAN+rVV10": -0.7, "rev-vdW-DF2": -0.61, "vdW-DF2": -0.6}, {"member": "Hf(OMe)4", "note": "1.2 per nm²; no bond to the surface; counted from the monomer, though its vapour can be largely dimers; its class is unchecked against measurements", "r²SCAN+rVV10": -0.75, "rev-vdW-DF2": -0.63, "vdW-DF2": -0.64}, {"member": "HfCp2Cl2", "note": "1.2 per nm²; no bond to the surface; without the slab its periodic images attract it by 0.09 eV in r²SCAN+rVV10; its class is unchecked against measurements", "r²SCAN+rVV10": -0.76, "rev-vdW-DF2": -0.65, "vdW-DF2": -0.64}, {"member": "HfCp2Me2", "note": "1.2 per nm²; no bond to the surface; without the slab its periodic images attract it by 0.07 eV in r²SCAN+rVV10; its class is unchecked against measurements", "r²SCAN+rVV10": -0.73, "rev-vdW-DF2": -0.63, "vdW-DF2": -0.62}, {"member": "HfCp(NMe2)3", "note": "1.2 per nm²; no bond to the surface; without the slab its periodic images attract it by 0.12 eV in r²SCAN+rVV10; its class is unchecked against measurements", "r²SCAN+rVV10": -1.0, "rev-vdW-DF2": -0.88, "vdW-DF2": -0.82}], "agreement": {"margin": 0.05, "rev-vdW-DF2 against r²SCAN+rVV10": {"on_each_member's_sign": {"agree": 8, "disagree": 0}, "on_each_pair's_order": {"agree": 22, "disagree": 0, "too_close_to_tell": 6}, "mean_difference": 0.104, "mean_absolute_difference_as_percent_of_the_mean_size": 15.4, "mean_absolute_difference_in_changes_between_members_as_percent_of_their_mean_size": 13.0}, "vdW-DF2 against r²SCAN+rVV10": {"on_each_member's_sign": {"agree": 8, "disagree": 0}, "on_each_pair's_order": {"agree": 22, "disagree": 0, "too_close_to_tell": 6}, "mean_difference": 0.109, "mean_absolute_difference_as_percent_of_the_mean_size": 16.1, "mean_absolute_difference_in_changes_between_members_as_percent_of_their_mean_size": 17.7}}}]}